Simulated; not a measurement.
{"formula": "Ba2ScCmO6", "space_group": "Fm-3m", "property": "Bader charges", "method": {"name": "r²SCAN, with Bader's analysis of the density", "program": "our DFT code", "known_error": "In our tests on over 100 crystals, our DFT code's and VASP's mean charges of an element differed by 0.01 e in the median, and by about 0.3 e at most, in perchlorates, where our DFT code's match a calculation with all the electrons."}, "notes": ["Sites are numbered by element in the order of the structure's list, and are given only where an element's atoms differ by 0.05 e or more.", "A range is over the atoms of one site, which the magnetic order or its distortion makes unlike.", "A Bader charge is not an oxidation state: in a salt it's usually smaller, and in an alloy it also counts how the atoms share the space.", "Our own script averages the atoms' charges, and gives any maximum of the density on a bond between two like atoms of a non-metal or metalloid to those atoms.", "Electrons between the atoms, as in an electride, count as an atom's unless the density has a maximum there.", "The values leave out spin–orbit coupling.", "The remaining notes are on the crystal's structure and ground state.", "Nearly all the compounds of Cm from which the hull is built are copies of like elements' compounds, so a missing competing phase is likelier than usual.", "A partly filled 5f shell has several states in r²SCAN, and a calculation can end in one that is up to 0.1 eV per atom above the lowest, with another gap and another ranking of the magnetic orders.", "The ground state's moments on curium are the spins alone, without the orbital moments that spin–orbit coupling brings. The real moments on curium, and their order, may be quite different, or they may vanish.", "r²SCAN can choose the wrong magnetic order in a metal."], "caution": "The crystal's structure or ground state is in some doubt; see the notes after the results.", "values": {"mean_charges_e": {"Ba": 1.59, "Sc": 2.08, "Cm": 2.32, "O": -1.26}, "charges_of_unlike_sites_e": {"O": {"from": -1.28, "to": -1.22}}, "mean_basin_volumes_Å3": {"Ba": 23.1, "Sc": 8.2, "Cm": 13.9, "O": 14.0}}, "structure": {"cell": {"a": 8.479}, "sites": [["Ba", "8c", 0.25, 0.25, 0.25], ["Sc", "4a", 0, 0, 0], ["Cm", "4b", 0.5, 0.5, 0.5], ["O", "24e", 0.2473, 0, 0]], "relaxed_in": "r²SCAN", "starting_structure": "a guess, made by putting other elements into another crystal's structure, with its cell estimated from like compounds, by learned potentials and a fit to DFT's volumes"}, "ground_state": {"method": "r²SCAN", "program": "our DFT code", "energy_above_hull_meV_per_atom": 12, "magnetic_order": "ferromagnetic"}, "notes_on_the_results": {"notes": ["The remaining notes are on the crystal's structure and ground state.", "A distortion to a lower symmetry strains the crystal by up to 1.1% and shifts atoms by up to 0.04 Å, which is averaged out in the structure that is given.", "r²SCAN puts the filled 5f levels of curium too high and the empty ones too low, which can close a gap, and then makes its magnetic order unreliable. Such salts are usually insulators, so the real crystal may well have a gap."]}, "run_times": {"this_property": ["Our DFT code, r²SCAN single point with Bader charges (10 atoms, 600 k-points, spin-polarised): 33 s on 16 vCPUs (Intel Xeon)."]}}